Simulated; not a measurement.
{"series": "Covers on the 3.11 nm (110) film of CuAl2 (θ phase) with both faces ending in Al that, as cut, lies 1.35 Å above the next layer, of Al", "what_changes": "the element on its upper face, at 4.9 atoms per nm²", "about": "These values are gathered from the members' own records, and the series may have further members that aren't given here. A pair of members is compared in the methods that have both. The methods disagree on it if two put it in opposite orders, each by more than any stated margin, and it's otherwise too close to tell if one is within that margin. Signs are counted likewise. A percentage is null where the mean size is within the margin. Agreement between methods doesn't show that they're right.", "quantities": [{"quantity": "the change in the ballistic conductance along [001], in % of the bare film's", "methods_and_checks": ["Plane-wave DFT in VASP, for perfect, free-standing cuts through the crystal, relaxed in r²SCAN, and scaled to each other method's lattice. The cover has one atom in each repeat of the bare film, or 4.9 per nm². It's perfectly ordered, so it changes the bands but scatters nothing. Its atoms lie 4.8 Å apart, in rows that are 4.2 Å apart and run at 0° to [001] and 61° to [1-1-1]. Sizes are nominal. The ballistic conductance counts the open channels at 300 K, and isn't a resistivity. It hasn't been checked against measurements."], "members": [{"member": "F", "r²SCAN": -23.0, "PBEsol": -24.0, "RPBE": -23.0}, {"member": "H", "r²SCAN": -19.0, "PBEsol": -18.0, "RPBE": -18.0}, {"member": "N", "r²SCAN": -31.0, "PBEsol": -30.0, "RPBE": -30.0}, {"member": "O", "r²SCAN": -28.0, "PBEsol": -24.0, "RPBE": -24.0}], "agreement": {"margin": 3.0, "all methods": {"on_each_member's_sign": {"agree": 4, "disagree": 0}, "on_each_pair's_order": {"agree": 4, "disagree": 0, "too_close_to_tell": 2}}, "PBEsol against r²SCAN": {"on_each_member's_sign": {"agree": 4, "disagree": 0}, "on_each_pair's_order": {"agree": 4, "disagree": 0, "too_close_to_tell": 2}, "mean_difference": 1.25, "mean_absolute_difference_as_percent_of_the_mean_size": 6.9, "mean_absolute_difference_in_changes_between_members_as_percent_of_their_mean_size": 36.6}, "RPBE against r²SCAN": {"on_each_member's_sign": {"agree": 4, "disagree": 0}, "on_each_pair's_order": {"agree": 4, "disagree": 0, "too_close_to_tell": 2}, "mean_difference": 1.5, "mean_absolute_difference_as_percent_of_the_mean_size": 5.9, "mean_absolute_difference_in_changes_between_members_as_percent_of_their_mean_size": 29.3}}}, {"quantity": "the change in the ballistic conductance along [1-1-1], in % of the bare film's", "methods_and_checks": ["Plane-wave DFT in VASP, for perfect, free-standing cuts through the crystal, relaxed in r²SCAN, and scaled to each other method's lattice. The cover has one atom in each repeat of the bare film, or 4.9 per nm². It's perfectly ordered, so it changes the bands but scatters nothing. Its atoms lie 4.8 Å apart, in rows that are 4.2 Å apart and run at 0° to [001] and 61° to [1-1-1]. Sizes are nominal. The ballistic conductance counts the open channels at 300 K, and isn't a resistivity. It hasn't been checked against measurements."], "members": [{"member": "F", "r²SCAN": -14.0, "PBEsol": -15.0, "RPBE": -15.0}, {"member": "H", "r²SCAN": -16.0, "PBEsol": -16.0, "RPBE": -15.0}, {"member": "N", "r²SCAN": -28.0, "PBEsol": -27.0, "RPBE": -27.0}, {"member": "O", "r²SCAN": -24.0, "PBEsol": -23.0, "RPBE": -20.0}], "agreement": {"margin": 3.0, "all methods": {"on_each_member's_sign": {"agree": 4, "disagree": 0}, "on_each_pair's_order": {"agree": 5, "disagree": 0, "too_close_to_tell": 1}}, "PBEsol against r²SCAN": {"on_each_member's_sign": {"agree": 4, "disagree": 0}, "on_each_pair's_order": {"agree": 5, "disagree": 0, "too_close_to_tell": 1}, "mean_difference": 0.25, "mean_absolute_difference_as_percent_of_the_mean_size": 3.7, "mean_absolute_difference_in_changes_between_members_as_percent_of_their_mean_size": 14.0}, "RPBE against r²SCAN": {"on_each_member's_sign": {"agree": 4, "disagree": 0}, "on_each_pair's_order": {"agree": 5, "disagree": 0, "too_close_to_tell": 1}, "mean_difference": 1.25, "mean_absolute_difference_as_percent_of_the_mean_size": 8.5, "mean_absolute_difference_in_changes_between_members_as_percent_of_their_mean_size": 30.0}}}]}